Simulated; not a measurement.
{"formula": "Na8PbSi6O18", "space_group": "R-3m", "property": "orbital make-up of the electronic states", "method": {"name": "r²SCAN, with Löwdin's projections of the states", "program": "our DFT code", "known_error": "In our tests on 61 crystals, our DFT code and VASP agreed within 0.05 eV on a centre and 1 point on a share nine times in ten, but another choice of orbitals often changes a share by 10 to 60% of itself, and typically moves a centre by 0.1 eV, or by 0.3 for an early metal's d and 0.7 for a metal's p."}, "notes": ["Our DFT code projects the states on free atoms' orbitals, made orthogonal by Löwdin's method, and our own script averages over energy, so counts and shares are approximate.", "A shell's centre is the mean energy of the middle 80% of its filled states, over all its element's atoms, and its marks are the means around their 10% and 90% points. Its count includes its share of the bonds, so a formally empty shell has one too.", "What a shell has below the lowest energy that is counted, as in the 2s bands of N, O and F, is left out, so its count can be short.", "Energies are from the valence-band top, and states are counted down to −12 eV, or −17 for Pb 6s. A shell may have gaps between its marks, so its centre is a mean and needn't be a level. Weight in a distant band can pull a mark far out, and the centre too.", "The shares of the highest filled and the lowest empty state are means over any states that are degenerate with them. Those within 0.3 eV can differ, since a flatter band nearby can outweigh that state.", "The rest of the states lies in shells that aren't named, such as most elements' outer s, or in no orbital, as between the atoms. Most metals' empty p shells aren't projected on, so their neighbours' counts and shares take in part of that weight.", "These states are calculated without spin–orbit coupling, which would split Pb 6p.", "The remaining notes are on the crystal's structure and ground state.", "The gap in r²SCAN is typically 20 to 30% too narrow, by our tests."], "structure": {"cell": {"a": 10.294, "c": 13.294}, "sites": [["Na", "6c", 0, 0, 0.2464], ["Na", "9d", 0.5, 0, 0.5], ["Na", "9e", 0.5, 0, 0], ["Pb", "3a", 0, 0, 0], ["Si", "18h", 0.1514, 0.8486, 0.5679], ["O", "18g", 0.2547, 0, 0.5], ["O", "18h", 0.0911, 0.9089, 0.1058], ["O", "18h", 0.1141, 0.8859, 0.6755]], "relaxed_in": "r²SCAN", "starting_structure": "a guess, made by putting other elements into another crystal's structure, and relaxing or resizing it with learned potentials"}, "values": {"filled_shells": {"Pb 6s": {"electrons_per_atom": 0.8, "centre_eV": -7.41, "lower_mark_eV": -8.7, "upper_mark_eV": -4.7}, "Pb 6p": {"electrons_per_atom": 0.9, "centre_eV": -3.93, "lower_mark_eV": -5.7, "upper_mark_eV": -2.2}, "Si 3p": {"electrons_per_atom": 0.9, "centre_eV": -4.01, "lower_mark_eV": -7.2, "upper_mark_eV": -1.2}, "O 2p": {"electrons_per_atom": 5.2, "centre_eV": -2.16, "lower_mark_eV": -5.8, "upper_mark_eV": -0.3}}, "shares_within_0.3_eV_of_the_valence_band_top_percent": {"O 2p": 97, "Si 3p": 1, "the rest": 2}, "shares_within_0.3_eV_of_the_conduction_band_bottom_percent": {"Pb 6s": 40, "O 2p": 36, "Si 3p": 4, "the rest": 20}, "shares_of_the_highest_filled_state_percent": {"O 2p": 98, "Si 3p": 1, "the rest": 1}, "shares_of_the_lowest_empty_state_percent": {"Pb 6s": 38, "O 2p": 30, "Si 3p": 4, "the rest": 28}}, "ground_state": {"method": "r²SCAN", "program": "our DFT code", "energy_above_hull_meV_per_atom": 0, "magnetic_order": "none"}, "run_times": {"this_property": ["Our DFT code, r²SCAN single point with density of states (33 atoms, 4×4×4 k-mesh, 8×8×8 k-mesh for the density of states): 33 s on 16 vCPUs (Intel Xeon)."]}}